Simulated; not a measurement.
{"material": "F-43m CdSe(100) on P4mm BaTiO₃(100)", "family": "junctions of semiconductors and insulators", "design": {"substrate": "BaTiO3", "film": "CdSe F-43m", "fit": 1}, "method": "One abrupt interface between two stoichiometric slabs in vacuum, at 0 K, with the film strained to the substrate. Indices are on the axes of each space group's standard setting. Each crystal was relaxed beforehand in r²SCAN+rVV10 in VASP. The learned potential PET-MAD ranked its faces and endings, and with D3 chose the arrangement, and but for magnetic metals and some other magnets set the film's thinning and inner displacements and each slab's far face, which DFT holds as they are. r²SCAN+rVV10 in our DFT code (PAW, 480 eV, dipole correction) relaxed up to 6 Å on each side of the interface, and the same atoms of each slab alone, for up to three pairs of endings. The values are those of the pair with the highest work of separation less the cost of its two cuts, which is the potential's less what the bare slabs gain in DFT. Band edges are those of the unstrained bulk crystals in HSE06, plus any spin–orbit shift from r²SCAN in VASP, lined up by the atoms' potentials in each slab's middle, and followed to the interface along any field there.", "check_against_measurements": {"summary": "The valence offsets were compared with published measurements on 103 pairs, whatever face was measured, and the conduction offsets on 40, many of them derived from measured gaps. They were 0.91 and 0.93 eV off (root mean square). Half of the valence offsets were within 0.38 eV, but 19 missed by over 1 eV, and the worst by 3.9 eV. Sorted afterwards, those with a face that is said to be made neutral by a partly filled plane, or with a warning of a field, did no better than predicting no change, and those with a gap of over 6 eV were about 1.2 eV off. The work and the dipole are unchecked. About a fifth of the library was added after this comparison: most of its magnets, ordered alloys and semimetals, every crystal of over 24 atoms, and those with Pr, Nd or a noble gas.", "properties": {"valence offset": {"bar": "missed, with a mean error in a change of 0.92 eV, against a bar of 0.35 and 1.76 for predicting no change", "least_change_taken_as_resolved": "0.95 eV"}, "conduction offset": {"bar": "missed, with a mean error in a change of 0.70 eV, against a bar of 0.35 and 1.42 for predicting no change", "least_change_taken_as_resolved": "0.95 eV"}}}, "known_limit": "Our DFT code often warns that a k-mesh, which is shifted off Γ, lacks the crystal's symmetry. For 107 bulk crystals with that warning, the HSE06 gaps were within 0.1 eV of VASP's. Its effect on the slabs is untested.", "warnings": ["Nothing tests how far the two crystals would react in time, or whether this interface could be grown. Other faces, endings or oxygen contents can give very different values."], "caution": "Some of these results are doubtful; see the notes after them.", "substrate": {"formula": "BaTiO3", "space_group": "P4mm", "lattice_lengths_A": [3.976, 3.976, 4.038], "face": "(100)", "cells_in_the_ending": 1, "outer_planes_before_relaxing": "TiO₂, BaO at 2.0 Å", "on_the_relaxed_bare_face": "each element's outermost atom lies at a depth of 0.0 Å for O, 0.1 Å for Ti and 1.9 Å for Ba", "hse06_gap_eV": 3.28, "r2scan_rvv10_gap_without_spin_orbit_coupling_eV": 2.21, "spin_orbit_coupling_included": true, "bare_ionisation_energy_eV": 7.46, "bare_electron_affinity_eV": 4.17}, "film": {"formula": "CdSe", "space_group": "F-43m", "lattice_lengths_A": [6.111, 6.111, 6.111], "face": "(100)", "cells_in_the_ending": 2, "outer_planes_before_relaxing": "Cd, Se₂ at 1.5 Å", "on_the_relaxed_bare_face": "each element's outermost atom lies at a depth of 0.0 Å for Cd and 0.0 Å for Se", "note": "The lattice lengths are the unstrained crystal's, and the bare levels the strained film's.", "hse06_gap_eV": 1.39, "r2scan_rvv10_gap_without_spin_orbit_coupling_eV": 1.01, "spin_orbit_coupling_included": true, "bare_ionisation_energy_eV": 5.96, "bare_electron_affinity_eV": 4.57}, "fit": "4 cells of CdSe(100) on 5 of BaTiO₃(100), with [01-1] along [02-1], in 80.3 Å² and 189 atoms; the film is strained by +4.5% and +2.9% in the plane and −5.7% along its normal", "values": {"valence_offset_eV": 2.23, "conduction_offset_eV": 0.34, "work_of_separation_J_per_m2": 0.64, "shortest_distance_across_A": 2.3, "interface_dipole_eV": 0.74, "alignment": "staggered (type II), with the lower conduction edge in BaTiO₃ and the higher valence edge in CdSe"}, "standard_errors": {}, "definitions": {"valence_offset_eV": "The film's valence edge less the substrate's.", "conduction_offset_eV": "The film's conduction edge less the substrate's.", "work_of_separation_J_per_m2": "The energy to part the interface into two relaxed slabs, with the film still strained.", "shortest_distance_across_A": "The shortest distance between an atom of the substrate and one of the film.", "interface_dipole_eV": "How far joining raises the film's levels against the substrate's, from where a common vacuum level puts them."}, "search": ["the learned potential PET-MAD, with D3's dispersion, relaxed 32 placings of 4 pairs of endings, and has a work of separation of 0.66 J/m² for this one", "BaTiO₃ ends, before relaxing and in one cell of its face, in TiO₂, BaO at 2.0 Å", "CdSe(100) is made neutral by a partly filled outer plane, and ends, before relaxing and in 2 cells of its face, in Cd, Se₂ at 1.5 Å"], "other_endings": ["in the same DFT with BaTiO₃ ending in BaO, TiO₂ at 2.0 Å and CdSe ending in Se, Cd₂ at 1.5 Å, which ranks 0.62 J/m² behind: valence offset −1.28 eV, conduction offset −3.17 eV, dipole +1.95 eV and work of separation 0.29 J/m², with a bare ionisation energy of 3.83 eV for BaTiO₃, a bare ionisation energy of 7.05 eV for CdSe and Se–O nearest across (its joined cell's furthest atom, of Cd, moved 0.62 Å; less sure, for a field in a slab and charge in r²SCAN's own bands)", "in the same DFT with CdSe ending in Se, Cd₂ at 1.5 Å, which ranks 0.66 J/m² behind: valence offset +0.30 eV, conduction offset −1.60 eV, dipole −0.11 eV and work of separation 0.25 J/m², with a bare ionisation energy of 7.05 eV for CdSe and Se–Ti nearest across (its joined cell's furthest atom, of Se, moved 0.73 Å)"], "bonding": "shortest distance across 2.30 Å (Cd–O, the film's atom first); contacts within 1.17 times their covalent radii and 0.7 Å of both atoms' shortest: Cd–O 5.0 per nm² at 2.30–2.39 Å, Se–Ti 3.7 per nm² at 2.67–3.19 Å, Cd–Ti 2.5 per nm² at 2.98–3.04 Å", "structure": {"cell_A": [[-7.952, 4.038, 0.0], [-3.976, -8.076, 0.0], [0.0, 0.0, 56.0]], "symbols": "Ba O Ti O O Ba O Ti O O Ba O Ti O O Ba O Ti O O Ba O Ti O O Ba O Ti O O Ba O Ti O O Ba O Ti O O Ba O Ti O O Ba O Ti O O Ba O Ti O O Ba O Ti O O Ba O Ti O O Ba O Ti O O Ba O Ti O O Ba O Ti O O Ba O Ti O O Ba O Ti O O Ba O Ti O O Ba O Ti O O Ba O Ti O O Ba O Ti O O Ba O Ti O O Ba O Ti O O Ba O Ti O O Cd Se Se Cd Cd Se Se Cd Cd Se Se Cd Cd Se Se Cd Cd Se Se Cd Cd Se Se Cd Cd Se Se Cd Cd Se Se Cd Cd Se Se Cd Cd Se Se Cd Cd Se Se Cd Cd Se Se Cd Cd Se Se Cd Cd Se Se Cd Cd Se Se Cd Cd Se Se Cd", "substrate_atoms": 125, "positions_from_the_learned_potential_A": [[-7.94, -4.02, 7.62], [-5.97, -2.07, 7.57], [-5.95, -1.96, 9.47], [-5.97, -0.07, 9.48], [-7.96, -2.06, 9.48], [-7.95, -4.02, 11.52], [-5.97, -2.07, 11.51], [-5.96, -1.95, 13.48], [-5.96, -0.08, 13.48], [-7.95, -2.06, 13.48], [-7.95, -4.03, 15.47], [-5.96, -2.06, 15.47], [-5.96, -1.95, 17.46], [-5.96, -0.08, 17.46], [-7.95, -2.06, 17.46], [-7.95, -4.03, 19.45], [-5.96, -2.06, 19.45], [-6.02, -1.96, 21.39], [-5.95, -0.11, 21.43], [-7.91, -2.07, 21.43], [-7.96, -4.04, 23.41], [-5.94, -2.11, 23.42], [-6.03, -2.07, 25.29], [-5.99, -0.29, 25.56], [-7.86, -2.18, 25.32], [-7.94, 0.02, 7.62], [-5.97, 1.97, 7.57], [-5.95, 2.07, 9.47], [-9.94, -4.11, 9.48], [-7.96, 1.98, 9.48], [-7.95, 0.01, 11.52], [-5.97, 1.97, 11.51], [-5.96, 2.09, 13.48], [-9.94, -4.12, 13.48], [-7.95, 1.97, 13.48], [-7.95, 0.01, 15.47], [-5.96, 1.97, 15.47], [-5.96, 2.09, 17.46], [-9.94, -4.12, 17.46], [-7.95, 1.97, 17.46], [-7.95, 0.01, 19.45], [-5.96, 1.97, 19.45], [-6.04, 2.11, 21.44], [-9.92, -4.12, 21.45], [-7.91, 1.98, 21.43], [-7.91, 0.04, 23.46], [-5.96, 1.98, 23.43], [-6.02, 2.31, 25.41], [-9.91, -4.04, 25.29], [-7.88, 1.96, 25.46], [-3.97, -4.02, 7.62], [-2.0, -2.07, 7.57], [-1.97, -1.96, 9.47], [-1.99, -0.07, 9.48], [-3.98, -2.06, 9.48], [-3.97, -4.02, 11.52], [-1.99, -2.07, 11.51], [-1.99, -1.95, 13.48], [-1.99, -0.08, 13.48], [-3.98, -2.06, 13.48], [-3.98, -4.03, 15.47], [-1.99, -2.06, 15.47], [-1.99, -1.95, 17.46], [-1.99, -0.08, 17.46], [-3.98, -2.06, 17.46], [-3.98, -4.03, 19.45], [-1.99, -2.06, 19.45], [-2.05, -1.94, 21.4], [-1.98, -0.09, 21.44], [-3.93, -2.08, 21.44], [-4.0, -4.11, 23.47], [-1.93, -2.1, 23.38], [-2.1, -1.96, 25.24], [-2.01, -0.12, 25.28], [-3.89, -2.15, 25.26], [-3.97, 0.02, 7.62], [-5.97, -6.11, 7.57], [-5.95, -6.0, 9.47], [-5.97, -4.11, 9.48], [-3.98, 1.98, 9.48], [-3.97, 0.01, 11.52], [-5.97, -6.1, 11.51], [-5.96, -5.99, 13.48], [-5.96, -4.12, 13.48], [-3.98, 1.97, 13.48], [-3.98, 0.01, 15.47], [-5.96, -6.1, 15.47], [-5.96, -5.99, 17.46], [-5.96, -4.12, 17.46], [-3.98, 1.97, 17.46], [-3.98, 0.01, 19.45], [-5.96, -6.1, 19.45], [-6.04, -6.0, 21.42], [-5.94, -4.15, 21.43], [-3.93, 1.96, 21.44], [-4.07, -0.01, 23.47], [-5.96, -6.12, 23.47], [-6.22, -6.12, 25.4], [-5.92, -4.25, 25.52], [-4.02, 1.95, 25.41], [-3.97, -8.06, 7.62], [-9.95, -2.07, 7.57], [-9.92, -1.96, 9.47], [-9.94, -0.07, 9.48], [-3.98, -6.1, 9.48], [-3.97, -8.06, 11.52], [-9.94, -2.07, 11.51], [-9.94, -1.95, 13.48], [-9.94, -0.08, 13.48], [-3.98, -6.1, 13.48], [-3.98, -8.06, 15.47], [-9.94, -2.06, 15.47], [-9.94, -1.95, 17.46], [-9.94, -0.08, 17.46], [-3.98, -6.1, 17.46], [-3.98, -8.06, 19.45], [-9.94, -2.06, 19.45], [-9.99, -1.93, 21.41], [-9.92, -0.09, 21.41], [-3.93, -6.12, 21.45], [-4.0, -8.01, 23.49], [-9.91, -1.98, 23.44], [-9.86, -1.87, 25.35], [-9.77, -0.02, 25.45], [-3.72, -6.02, 25.62], [-9.18, -3.12, 48.43], [-5.4, -0.0, 48.36], [-8.98, 1.83, 48.36], [-0.23, -0.1, 46.89], [-2.21, -4.14, 46.9], [-8.18, -1.12, 45.41], [-6.18, 2.94, 45.41], [-3.2, -1.11, 43.98], [-7.18, 0.91, 43.98], [-5.19, -0.1, 42.53], [-1.21, -2.12, 42.53], [-6.18, -2.12, 41.1], [-2.21, -4.14, 41.1], [-8.17, -1.11, 39.65], [-6.18, 2.93, 39.65], [-9.17, -3.13, 38.22], [-7.18, 0.91, 38.22], [-5.19, -0.1, 36.76], [-1.21, -2.12, 36.76], [-0.22, -0.1, 35.34], [-2.21, -4.14, 35.34], [-8.17, -1.11, 33.88], [-6.18, 2.93, 33.88], [-9.17, -3.13, 32.45], [-7.18, 0.91, 32.45], [-5.21, -0.12, 31.01], [-1.13, -1.99, 31.02], [-6.29, -2.16, 29.58], [-4.08, 1.82, 29.56], [-8.65, -1.58, 28.31], [-6.18, 2.46, 28.09], [-7.52, 0.38, 27.21], [-3.22, -1.1, 48.43], [-3.41, -6.06, 48.36], [-6.99, -4.23, 48.36], [-6.19, -2.12, 46.89], [-4.2, 1.92, 46.9], [-2.22, 0.9, 45.41], [-4.19, -3.12, 45.41], [-9.17, -3.13, 43.98], [-5.19, -5.15, 43.98], [-3.2, -6.16, 42.53], [-7.18, -4.14, 42.53], [-0.22, -0.1, 41.1], [-4.2, 1.92, 41.1], [-2.21, 0.91, 39.65], [-4.2, -3.13, 39.65], [-3.2, -1.11, 38.22], [-5.19, -5.15, 38.22], [-3.2, -6.16, 36.76], [-7.18, -4.14, 36.76], [-6.18, -2.12, 35.34], [-4.2, 1.92, 35.34], [-2.21, 0.91, 33.88], [-4.2, -3.13, 33.88], [-3.2, -1.11, 32.45], [-5.19, -5.15, 32.45], [-3.25, -6.24, 31.03], [-7.2, -4.19, 31.03], [-0.11, -0.12, 29.33], [-2.25, -4.07, 29.83], [-5.92, -6.75, 28.05], [-3.92, -2.5, 28.4], [-4.43, -4.7, 27.32]], "relaxed_positions_A": [[-7.94, -4.02, 7.62], [-5.97, -2.07, 7.57], [-5.95, -1.96, 9.47], [-5.97, -0.07, 9.48], [-7.96, -2.06, 9.48], [-7.95, -4.02, 11.52], [-5.97, -2.07, 11.51], [-5.96, -1.95, 13.48], [-5.96, -0.08, 13.48], [-7.95, -2.06, 13.48], [-7.95, -4.03, 15.47], [-5.96, -2.06, 15.47], [-5.96, -1.95, 17.46], [-5.96, -0.08, 17.46], [-7.95, -2.06, 17.46], [-7.95, -4.03, 19.45], [-5.96, -2.06, 19.45], [-6.02, -1.95, 21.4], [-5.95, -0.11, 21.43], [-7.91, -2.07, 21.43], [-7.96, -4.04, 23.43], [-5.93, -2.1, 23.42], [-6.02, -2.05, 25.29], [-5.99, -0.27, 25.56], [-7.85, -2.16, 25.3], [-7.94, 0.02, 7.62], [-5.97, 1.97, 7.57], [-5.95, 2.07, 9.47], [-9.94, -4.11, 9.48], [-7.96, 1.98, 9.48], [-7.95, 0.01, 11.52], [-5.97, 1.97, 11.51], [-5.96, 2.09, 13.48], [-9.94, -4.12, 13.48], [-7.95, 1.97, 13.48], [-7.95, 0.01, 15.47], [-5.96, 1.97, 15.47], [-5.96, 2.09, 17.46], [-9.94, -4.12, 17.46], [-7.95, 1.97, 17.46], [-7.95, 0.01, 19.45], [-5.96, 1.97, 19.45], [-6.04, 2.12, 21.46], [-9.92, -4.12, 21.45], [-7.91, 1.98, 21.42], [-7.92, 0.04, 23.46], [-5.96, 1.98, 23.43], [-6.02, 2.31, 25.43], [-9.91, -4.04, 25.29], [-7.89, 1.96, 25.46], [-3.97, -4.02, 7.62], [-2.0, -2.07, 7.57], [-1.97, -1.96, 9.47], [-1.99, -0.07, 9.48], [-3.98, -2.06, 9.48], [-3.97, -4.02, 11.52], [-1.99, -2.07, 11.51], [-1.99, -1.95, 13.48], [-1.99, -0.08, 13.48], [-3.98, -2.06, 13.48], [-3.98, -4.03, 15.47], [-1.99, -2.06, 15.47], [-1.99, -1.95, 17.46], [-1.99, -0.08, 17.46], [-3.98, -2.06, 17.46], [-3.98, -4.03, 19.45], [-1.99, -2.06, 19.45], [-2.05, -1.94, 21.41], [-1.98, -0.09, 21.44], [-3.94, -2.08, 21.44], [-4.0, -4.1, 23.47], [-1.93, -2.1, 23.39], [-2.11, -1.95, 25.24], [-2.01, -0.12, 25.27], [-3.91, -2.14, 25.24], [-3.97, 0.02, 7.62], [-5.97, -6.11, 7.57], [-5.95, -6.0, 9.47], [-5.97, -4.11, 9.48], [-3.98, 1.98, 9.48], [-3.97, 0.01, 11.52], [-5.97, -6.1, 11.51], [-5.96, -5.99, 13.48], [-5.96, -4.12, 13.48], [-3.98, 1.97, 13.48], [-3.98, 0.01, 15.47], [-5.96, -6.1, 15.47], [-5.96, -5.99, 17.46], [-5.96, -4.12, 17.46], [-3.98, 1.97, 17.46], [-3.98, 0.01, 19.45], [-5.96, -6.1, 19.45], [-6.04, -6.0, 21.44], [-5.95, -4.14, 21.43], [-3.94, 1.97, 21.44], [-4.07, 0.0, 23.48], [-5.97, -6.12, 23.46], [-6.21, -6.12, 25.41], [-5.91, -4.25, 25.52], [-4.02, 1.96, 25.4], [-3.97, -8.06, 7.62], [-9.95, -2.07, 7.57], [-9.92, -1.96, 9.47], [-9.94, -0.07, 9.48], [-3.98, -6.1, 9.48], [-3.97, -8.06, 11.52], [-9.94, -2.07, 11.51], [-9.94, -1.95, 13.48], [-9.94, -0.08, 13.48], [-3.98, -6.1, 13.48], [-3.98, -8.06, 15.47], [-9.94, -2.06, 15.47], [-9.94, -1.95, 17.46], [-9.94, -0.08, 17.46], [-3.98, -6.1, 17.46], [-3.98, -8.06, 19.45], [-9.94, -2.06, 19.45], [-9.99, -1.93, 21.42], [-9.92, -0.09, 21.42], [-3.93, -6.11, 21.45], [-4.0, -8.01, 23.5], [-9.91, -1.99, 23.44], [-9.88, -1.87, 25.36], [-9.79, -0.03, 25.44], [-3.74, -6.03, 25.58], [-9.18, -3.12, 48.44], [-5.4, 0.0, 48.37], [-8.98, 1.83, 48.37], [-0.23, -0.1, 46.9], [-2.21, -4.14, 46.91], [-8.18, -1.11, 45.42], [-6.18, 2.95, 45.42], [-3.2, -1.11, 44.0], [-7.18, 0.91, 44.0], [-5.19, -0.1, 42.54], [-1.21, -2.11, 42.54], [-6.18, -2.12, 41.12], [-2.21, -4.14, 41.12], [-8.17, -1.1, 39.66], [-6.18, 2.93, 39.66], [-9.17, -3.13, 38.23], [-7.18, 0.91, 38.23], [-5.19, -0.1, 36.78], [-1.21, -2.11, 36.78], [-0.22, -0.1, 35.35], [-2.21, -4.14, 35.35], [-8.17, -1.1, 33.9], [-6.18, 2.93, 33.9], [-9.17, -3.13, 32.47], [-7.18, 0.91, 32.47], [-5.2, -0.1, 31.02], [-1.13, -2.0, 31.02], [-6.27, -2.14, 29.6], [-4.07, 1.84, 29.56], [-8.66, -1.62, 28.29], [-6.19, 2.45, 28.09], [-7.54, 0.36, 27.21], [-3.22, -1.1, 48.44], [-3.41, -6.05, 48.37], [-6.99, -4.23, 48.37], [-6.19, -2.12, 46.9], [-4.2, 1.92, 46.91], [-2.22, 0.91, 45.42], [-4.19, -3.11, 45.42], [-9.17, -3.13, 44.0], [-5.19, -5.14, 44.0], [-3.2, -6.15, 42.54], [-7.18, -4.13, 42.54], [-0.22, -0.1, 41.12], [-4.2, 1.92, 41.12], [-2.21, 0.91, 39.66], [-4.19, -3.12, 39.66], [-3.2, -1.11, 38.23], [-5.19, -5.14, 38.23], [-3.2, -6.15, 36.78], [-7.18, -4.13, 36.78], [-6.18, -2.12, 35.35], [-4.2, 1.92, 35.35], [-2.21, 0.91, 33.9], [-4.19, -3.12, 33.9], [-3.2, -1.11, 32.47], [-5.19, -5.14, 32.47], [-3.25, -6.23, 31.03], [-7.2, -4.18, 31.03], [-0.11, -0.12, 29.36], [-2.24, -4.08, 29.83], [-5.93, -6.77, 28.03], [-3.9, -2.5, 28.39], [-4.43, -4.7, 27.33]], "largest_force_eV_per_A": 0.01}, "notes_on_the_results": {"warnings": ["CdSe's bare levels, and so the dipole, are those of its partly filled plane, and may be far from a real surface's. So may the line-up, where the crystals hardly bond.", "Alone, the slab of CdSe has rearranged, moving an atom of Cd by 1.3 Å. Its bare levels are that slab's, and the work is measured against it."]}, "run_times": ["structure search with the learned potential PET-MAD and D3 (189 atoms): 469 s on 16 vCPUs (Intel Xeon).", "r²SCAN+rVV10 potentials and edges of a bulk crystal in our DFT code, 2 runs (2 to 5 atoms): 6 to 7 s each on 16 vCPUs (Intel Xeon).", "HSE06 band edges of a bulk crystal in our DFT code, 2 runs (2 to 5 atoms): 11 to 14 s each on 16 vCPUs (Intel Xeon).", "r²SCAN+rVV10 relaxation of a slab in our DFT code, 7 runs (64 to 189 atoms): 75 to 1,179 s each on 16 vCPUs (AMD EPYC, Intel Xeon).", "r²SCAN+rVV10 single point of a slab in our DFT code, 3 runs (189 atoms): 494 to 696 s each on 60 vCPUs (AMD EPYC, Intel Xeon).", "r²SCAN+rVV10 single point of a slab in our DFT code, 4 runs (64 to 125 atoms): 94 to 203 s each on 16 vCPUs (AMD EPYC, Intel Xeon)."]}